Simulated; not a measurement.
{"formula": "Sr4Pt9Al24", "space_group": "P-1", "property": "plasma frequency and Fermi velocity", "method": {"name": "r²SCAN", "program": "The DFT code and BoltzTraP2 26.3.1", "known_error": "In our tests on 28 metals, its plasma frequencies missed the measured ones by 13% in the median and were mostly too high, most of all in the magnets Fe and FeSn, at 1.7 and 2.6 times the measured."}, "notes": ["BoltzTraP2 interpolated the bands from 4063 irreducible k-points. The sums over the Fermi surface are at 300 K, without spin–orbit coupling. The plasma frequency is Drude's, unscreened. All electrons are taken to have one mean free path λ, which isn't calculated. Correlations that make electrons heavier are left out."], "values": {"plasma_frequency_eV": 3.17, "rms_fermi_velocity_1e5_m_per_s": 4.83, "resistivity_times_mean_free_path_1e-16_ohm_m2": 26.0, "lowest_plasma_frequency_eV": 1.58, "highest_plasma_frequency_eV": 3.83, "resistivity_times_mean_free_path_along_best_axis_1e-16_ohm_m2": 18.7, "resistivity_times_mean_free_path_along_worst_axis_1e-16_ohm_m2": 83.4}, "structure": {"cell": {"a": 7.552, "b": 7.552, "c": 13.516, "alpha": 84.7, "beta": 79.25, "gamma": 60.13}, "sites": [["Sr", "2i", 0.0628, 0.3329, 0.806], ["Sr", "2i", 0.2678, 0.9992, 0.1941], ["Pt", "1a", 0, 0, 0], ["Pt", "2i", 0.1162, 0.0058, 0.6342], ["Pt", "2i", 0.2062, 0.3332, 0.3657], ["Pt", "2i", 0.3293, 0.3294, 0.0001], ["Pt", "2i", 0.4553, 0.3277, 0.6339], ["Al", "2i", 0.0211, 0.6666, 0.9508], ["Al", "2i", 0.1229, 0.6656, 0.6615], ["Al", "2i", 0.147, 0.3333, 0.5571], ["Al", "2i", 0.1845, 0.0016, 0.4429], ["Al", "2i", 0.1953, 0.8666, 0.8138], ["Al", "2i", 0.23, 0.657, 0.3407], ["Al", "2i", 0.3234, 0.6634, 0.0397], ["Al", "2i", 0.3497, 0.9956, 0.9509], ["Al", "2i", 0.3953, 0.4647, 0.815], ["Al", "2i", 0.4036, 0.3336, 0.1849], ["Al", "2i", 0.4466, 0.9916, 0.6612], ["Al", "2i", 0.4798, 0.6685, 0.5575]], "relaxed_in": "r²SCAN", "starting_structure": "a guess, made by putting other elements into another crystal's structure, and relaxing or resizing it with learned potentials"}, "ground_state": {"method": "r²SCAN", "program": "dft", "energy_above_hull_meV_per_atom": 0, "magnetic_order": "none"}, "notes_on_the_results": {"notes": ["The plasma frequency is 3.83 eV at 3° from [110], 3.59 at 4° from [1−10] and 1.58 at 2° from the normal to the ab plane, with a root mean square of 3.17. On their own k-mesh, these sums have 0.29 states per eV and atom at the Fermi level.", "The resistivity times λ is 18.7 × 10⁻¹⁶ Ω m² along [110], 20.0 at 2° from [1−10] and 83.4 at 2° from the normal to the ab plane, with a harmonic mean of 26.0."]}, "run_times": {"this_property": ["r²SCAN single point with band energies, 15 runs (37 atoms, 96 k-points): from 45 s (bands at 64 k-points) to 2.5 min (bands at 678 k-points) on 16 vCPUs (AMD EPYC), summing to 29 min.", "BoltzTraP2, band interpolation and Boltzmann transport, 4 runs (37 atoms): from 2 s (9 bands, 64 irreducible k-points) to 6 s (10 bands, 1,301 irreducible k-points) on 4 vCPUs (Intel Xeon), summing to 16 s.", "BoltzTraP2, band interpolation and Boltzmann transport (37 atoms, 10 bands, 4,063 irreducible k-points): 34 s on 32 vCPUs (AMD EPYC).", "Together these used 8.0 vCPU-hours."]}}